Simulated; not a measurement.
{"formula": "LaAsS", "space_group": "Pnma", "property": "band gap", "method": {"name": "HSE06, without phonons or spin–orbit coupling, but for the values that name the coupling", "program": "dft", "known_error": "In our tests on 27 semiconductors to which it gave under 1 eV, HSE06 missed the measured gap by 0.2 eV on average."}, "notes": ["Coordinates of k are in the reciprocal axes of the conventional cell.", "The remaining notes are on the crystal's structure and ground state.", "A crystal with this formula and space group has been made, but this one began from another, predicted structure, and needn't have the same arrangement of atoms."], "caution": "The crystal's structure or ground state is in some doubt; see the notes after the results.", "structure": {"cell": {"a": 5.751, "b": 5.74, "c": 17.665}, "sites": [["La", "4c", 0.0099, 0.25, 0.1439], ["La", "4c", 0.4893, 0.25, 0.8501], ["As", "8d", 0.213, 0.0332, 0.5021], ["S", "4c", 0.0087, 0.25, 0.3123], ["S", "4c", 0.4926, 0.25, 0.6831]], "relaxed_in": "r²SCAN", "starting_structure": "a guess, made by putting other elements into another crystal's structure, and relaxing or resizing it with learned potentials"}, "values": {"band_gap_eV": 0.63, "gap_type": "indirect", "valence_top_at": "zone-boundary point k = (0.5, 0, 0.5)", "conduction_bottom_at": "Γ", "least_direct_gap_eV": 0.72, "least_direct_gap_at": "zone-boundary point k = (0.5, 0, 0)", "band_gap_with_spin_orbit_eV": 0.6}, "ground_state": {"method": "r²SCAN", "program": "dft", "energy_above_hull_meV_per_atom": 0, "band_gap_eV": 0.49, "magnetic_order": "none"}, "notes_on_the_results": {"notes": ["The gap with spin–orbit coupling is HSE06's, less the 0.03 eV that the coupling takes from the gap in r²SCAN on this structure.", "The remaining notes are on the crystal's structure and ground state.", "Learned potentials relaxed some other structures of this formula and put them higher, and DFT didn't calculate them, so one may still be lower."]}, "run_times": {"this_property": ["HSE06 single point with band energies (24 atoms, 18 k-points, bands at 5 k-points): 29 s on 32 vCPUs (AMD EPYC).", "r²SCAN+SOC single point with band energies (24 atoms, 32 k-points, with a search for the band edges over many further k-points): 56 s on 16 vCPUs (AMD EPYC).", "Together these used 30 vCPU-minutes.", "Of these, the runs added for a study of the band edges with spin–orbit coupling (methods run: r²SCAN+SOC) used 15 vCPU-minutes.", "A calculation may also rest on runs that weren't added for it."]}}